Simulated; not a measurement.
{"series": "Single impacts of Cl at 25 eV on Si(100)-(2×1), with one Br on each dimer atom, along the normal", "what_changes": "the aim", "about": "These values are gathered from the members' own records, and the series may have further members that aren't given here. A pair of members is compared in the methods that have both. The methods disagree on it if two put it in opposite orders, each by more than any stated margin, and it's otherwise too close to tell if one is within that margin. Signs are counted likewise. A percentage is null where the mean size is within the margin. Agreement between methods doesn't show that they're right.", "quantities": [{"quantity": "the share of its energy that the projectile takes away, in %", "methods_and_checks": ["Each value is from one trajectory of a neutral atom into a slab at rest, by Born–Oppenheimer dynamics in VASP in the functional that is named. It hasn't been checked against measurements. The periodic cells are small, which can change what leaves and the damage. Such cells were tested against much larger ones with Ar, on a learned potential. Where either cell lost an atom off its top, both lost as many in about 70%. The counts of broken bonds differed by 28% of their mean. Bonds are judged by distance."], "members": [{"member": "a point 0.1 Å from the highest Si atom", "note": "In r²SCAN: The Cl is reflected, and keeps 3.14 eV (12.5% of its energy). Nothing else leaves within 603 fs. Once relaxed, atoms of the slab that have moved by over 1 Å: 2 Si and 3 Br (the deepest began level with the host's top), of which 1 took a like atom's place. The furthest move is 3.92 Å. Bonds between its remaining atoms that are broken: 2 Si–Br and 2 Si–Si. New ones: 4 Si–Br (2.24 to 2.45 Å).", "r²SCAN": 12.5}, {"member": "point 1 of an evenly scattered sequence", "note": "In r²SCAN: The Cl stays, and once relaxed lies 1.8 Å above the host's top, bonded to 1 Si (2.06 Å). Knocked off the top: Br. Once relaxed, atoms of the slab that have moved by over 1 Å: 1 Br (it began 2.1 Å above the host's top). The furthest move is 4.05 Å. Bonds between its remaining atoms that are broken: 1 Si–Si and 1 Si–Br. New ones: 2 Si–Br (2.32 to 2.37 Å).", "r²SCAN": 0.0}]}, {"quantity": "the projectile's greatest depth beneath the host's highest atom, in Å", "methods_and_checks": ["Each value is from one trajectory of a neutral atom into a slab at rest, by Born–Oppenheimer dynamics in VASP in the functional that is named. It hasn't been checked against measurements."], "members": [{"member": "a point 0.1 Å from the highest Si atom", "r²SCAN": -2.85}, {"member": "point 1 of an evenly scattered sequence", "r²SCAN": -0.64}]}, {"quantity": "the greatest kinetic energy of any of the slab's atoms, in eV", "methods_and_checks": ["Each value is from one trajectory of a neutral atom into a slab at rest, by Born–Oppenheimer dynamics in VASP in the functional that is named. It hasn't been checked against measurements."], "members": [{"member": "a point 0.1 Å from the highest Si atom", "r²SCAN": 12.75}, {"member": "point 1 of an evenly scattered sequence", "r²SCAN": 10.2}]}, {"quantity": "the potential energy at the step with the greatest force on the projectile, in eV", "methods_and_checks": ["Single points in VASP on structures from one r²SCAN trajectory for each member, counted from the slab at rest and the projectile far away. All the methods share those structures, and what an impact leaves is partly chance, so their agreement doesn't make a jump between members a trend. No such energy has been checked against a measurement."], "members": [{"member": "a point 0.1 Å from the highest Si atom", "r²SCAN": 12.75, "r²SCAN+rVV10": 12.61, "PBEsol": 11.85, "RPBE": 13.03}, {"member": "point 1 of an evenly scattered sequence", "r²SCAN": 10.9, "r²SCAN+rVV10": 10.76, "PBEsol": 10.01, "RPBE": 11.2}], "agreement": {"margin": 0.2, "all methods": {"on_each_member's_sign": {"agree": 2, "disagree": 0}, "on_each_pair's_order": {"agree": 1, "disagree": 0}}, "r²SCAN+rVV10 against r²SCAN": {"on_each_member's_sign": {"agree": 2, "disagree": 0}, "on_each_pair's_order": {"agree": 1, "disagree": 0}, "mean_difference": -0.14, "mean_absolute_difference_as_percent_of_the_mean_size": 1.2, "mean_absolute_difference_in_changes_between_members_as_percent_of_their_mean_size": 0.0}, "PBEsol against r²SCAN": {"on_each_member's_sign": {"agree": 2, "disagree": 0}, "on_each_pair's_order": {"agree": 1, "disagree": 0}, "mean_difference": -0.895, "mean_absolute_difference_as_percent_of_the_mean_size": 7.6, "mean_absolute_difference_in_changes_between_members_as_percent_of_their_mean_size": 0.5}, "RPBE against r²SCAN": {"on_each_member's_sign": {"agree": 2, "disagree": 0}, "on_each_pair's_order": {"agree": 1, "disagree": 0}, "mean_difference": 0.29, "mean_absolute_difference_as_percent_of_the_mean_size": 2.5, "mean_absolute_difference_in_changes_between_members_as_percent_of_their_mean_size": 1.1}}}, {"quantity": "the lasting energy of the relaxed slab and of all that left it, in eV", "methods_and_checks": ["Single points in VASP on structures from one r²SCAN trajectory for each member, counted from the slab at rest and the projectile far away. All the methods share those structures, and what an impact leaves is partly chance, so their agreement doesn't make a jump between members a trend. No such energy has been checked against a measurement. The periodic cells are small, which can change what leaves and the damage. Such cells were tested against much larger ones with Ar, on a learned potential. Where either cell lost an atom off its top, both lost as many in about 70%. The counts of broken bonds differed by 28% of their mean. Bonds are judged by distance."], "members": [{"member": "a point 0.1 Å from the highest Si atom", "note": "One k-point couples the damage to its periodic images, so each method's value includes +0.17 eV, by which a shifted 2×2 mesh changes r²SCAN's on the same structures.", "r²SCAN": 3.81, "r²SCAN+rVV10": 3.69, "PBEsol": 3.22, "RPBE": 3.85}, {"member": "point 1 of an evenly scattered sequence", "note": "One k-point couples the damage to its periodic images, so each method's value includes +0.20 eV, by which a shifted 2×2 mesh changes r²SCAN's on the same structures.", "r²SCAN": 3.1, "r²SCAN+rVV10": 3.04, "PBEsol": 2.54, "RPBE": 3.09}], "agreement": {"margin": 0.3, "all methods": {"on_each_member's_sign": {"agree": 2, "disagree": 0}, "on_each_pair's_order": {"agree": 1, "disagree": 0}}, "r²SCAN+rVV10 against r²SCAN": {"on_each_member's_sign": {"agree": 2, "disagree": 0}, "on_each_pair's_order": {"agree": 1, "disagree": 0}, "mean_difference": -0.09, "mean_absolute_difference_as_percent_of_the_mean_size": 2.6, "mean_absolute_difference_in_changes_between_members_as_percent_of_their_mean_size": 8.5}, "PBEsol against r²SCAN": {"on_each_member's_sign": {"agree": 2, "disagree": 0}, "on_each_pair's_order": {"agree": 1, "disagree": 0}, "mean_difference": -0.575, "mean_absolute_difference_as_percent_of_the_mean_size": 16.6, "mean_absolute_difference_in_changes_between_members_as_percent_of_their_mean_size": 4.2}, "RPBE against r²SCAN": {"on_each_member's_sign": {"agree": 2, "disagree": 0}, "on_each_pair's_order": {"agree": 1, "disagree": 0}, "mean_difference": 0.015, "mean_absolute_difference_as_percent_of_the_mean_size": 0.7, "mean_absolute_difference_in_changes_between_members_as_percent_of_their_mean_size": 7.0}}}]}